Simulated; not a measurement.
{"series": "Pairs of Cl on a site of S with a defect on a site of Zn in zinc-blende ZnS, at the charge 0", "what_changes": "the partner", "about": "These values are gathered from the members' own records, and the series may have further members that aren't given here. A pair of members is compared in the methods that have both. The methods disagree on it if two put it in opposite orders, each by more than any stated margin, and it's otherwise too close to tell if one is within that margin. Signs are counted likewise. A percentage is null where the mean size is within the margin. Agreement between methods doesn't show that they're right.", "quantities": [{"quantity": "the relaxation volume, in Å³", "methods_and_checks": ["Plane-wave PAW DFT, from supercells' stresses, with each method on its own lattice. Against measurements, and as a share of their mean size, HSE06 missed the volumes of 12 dopants in Si, Ge, GaAs and diamond by 20% on average, the pressure shifts of 16 levels in Si, Ge, GaAs and InP by 19%, and the traceless dipoles of 6 defects in Si and diamond by 26%, with every clear sign right. Most of those levels' shifts are largely the band's own. No other host was checked, and so no oxide or nitride."], "members": [{"member": "Ag on a site of Zn", "HSE06": 12.8, "DD-r²SCAN": 12.2, "r²SCAN": 12.3}, {"member": "Na on a site of Zn", "HSE06": 15.8, "DD-r²SCAN": 15.1, "r²SCAN": 15.4}], "agreement": {"margin": 0.7, "all methods": {"on_each_member's_sign": {"agree": 2, "disagree": 0}, "on_each_pair's_order": {"agree": 1, "disagree": 0}}, "DD-r²SCAN against HSE06": {"on_each_member's_sign": {"agree": 2, "disagree": 0}, "on_each_pair's_order": {"agree": 1, "disagree": 0}, "mean_difference": -0.65, "mean_absolute_difference_as_percent_of_the_mean_size": 4.5, "mean_absolute_difference_in_changes_between_members_as_percent_of_their_mean_size": 3.3}, "r²SCAN against HSE06": {"on_each_member's_sign": {"agree": 2, "disagree": 0}, "on_each_pair's_order": {"agree": 1, "disagree": 0}, "mean_difference": -0.45, "mean_absolute_difference_as_percent_of_the_mean_size": 3.1, "mean_absolute_difference_in_changes_between_members_as_percent_of_their_mean_size": 3.3}}}]}